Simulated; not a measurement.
{"material": "Pm-3m ScAl₃(100) on Amm2 BaTiO₃(100)", "family": "metals on semiconductors and insulators", "design": {"substrate": "BaTiO3 Amm2", "film": "ScAl3", "fit": 1}, "method": "One abrupt interface between two stoichiometric slabs in vacuum, at 0 K, with the film strained to the substrate. Indices are on the axes of each space group's standard setting. Each crystal was relaxed beforehand in r²SCAN+rVV10 in VASP. The learned potential PET-MAD ranked its faces and endings, and with D3 chose the arrangement, and but for magnetic metals and some other magnets set the film's thinning and inner displacements and each slab's far face, which DFT holds as they are. r²SCAN+rVV10 in our DFT code (PAW, 480 eV, dipole correction) relaxed up to 6 Å on each side of the interface, and the same atoms of each slab alone, for up to three pairs of endings. The values are those of the pair with the highest work of separation less the cost of its two cuts, which is the potential's less what the bare slabs gain in DFT. Band edges are those of the unstrained bulk crystals in HSE06, plus any spin–orbit shift from r²SCAN in VASP, lined up by the atoms' potentials in each slab's middle, and followed to the interface along any field there.", "check_against_measurements": {"summary": "The barriers were compared with published measurements on 249 pairs, whatever face was measured and with a pair's two barriers related by its measured gap, and were 0.45 eV off for electrons and 0.53 for holes (root mean square), with the largest misses on wide gaps. Their differences between two substrates under one metal beat predicting none, though for electrons only narrowly without the gaps of over 5 eV, but those between two metals on one substrate didn't: they were 0.44 eV off against 0.38, though 70% of those measured at 0.2 eV or more had the right sign. The works were compared with those of 62 pairs, mostly from liquid drops on ceramics or glass and then raised by 28% (the median by which the solid metals' calculated surface energies exceed their liquids' measured surface tensions), and were 0.76 J/m² too high on average, most of all on nitrides, SiC and diamond, and their differences were worse than predicting none (1.04 against 0.54 J/m²). The dipole is unchecked. Where two metals' barriers were calculated to differ by 0.65 eV or more, the measured difference was typically a third of that, so a ranking of metals is the calculation's, and may not hold in real contacts. The 25 electron barriers that were calculated at 0.6 eV or less, with 1.5 eV or more for holes, were 0.5 eV too low on average. About a fifth of the library was added after this comparison: most of its magnets, ordered alloys and semimetals, every crystal of over 24 atoms, and those with Pr, Nd or a noble gas. Eleven electron barriers with those metals, seven of them Cr's, were then 0.77 eV off, or 0.43 without Cr on BN, which was 2.2 eV too low. Three more were stopped unfinished.", "properties": {"electron barrier": {"bar": "missed, with an error in a change of substrate of 0.63 eV, against a bar of 0.40 and 1.31 for predicting no change", "least_change_taken_as_resolved": "0.65 eV"}, "hole barrier": {"bar": "missed, with an error in a change of substrate of 0.80 eV, against a bar of 0.40 and 1.71 for predicting no change", "least_change_taken_as_resolved": "0.8 eV"}}, "failed": {"a barrier's change between two metals on one substrate": "an error of 0.44 eV, against a bar of 0.40 and 0.38 for predicting no change", "work of separation": "an error in a change of 1.04 J/m², against a bar of 0.45 and 0.54 for predicting no change"}}, "known_limit": "Against measurements of liquid metals on crystals with a gap, this method's works of separation did worse than predicting no change. They are those of ideal, clean faces, and can be many times the measured ones, above all on diamond, SiC and nitrides.", "warnings": ["Nothing tests how far the two crystals would react in time, or whether this interface could be grown. Other faces, endings or oxygen contents can give very different values."], "caution": "Some of these results are doubtful; see the notes after them.", "substrate": {"formula": "BaTiO3", "space_group": "Amm2", "lattice_lengths_A": [3.972, 5.668, 5.683], "face": "(100)", "cells_in_the_ending": 1, "outer_planes_before_relaxing": "TiO₂, BaO at 2.0 Å", "on_the_relaxed_bare_face": "each element's outermost atom lies at a depth of 0.0 Å for O, 0.1 Å for Ti and 1.9 Å for Ba", "hse06_gap_eV": 3.52, "r2scan_rvv10_gap_without_spin_orbit_coupling_eV": 2.44, "spin_orbit_coupling_included": true, "bare_ionisation_energy_eV": 7.5, "bare_electron_affinity_eV": 3.99}, "film": {"formula": "ScAl3", "space_group": "Pm-3m", "lattice_lengths_A": [4.079, 4.079, 4.079], "face": "(100)", "cells_in_the_ending": 1, "outer_planes_before_relaxing": "ScAl, Al₂ at 2.0 Å", "on_the_relaxed_bare_face": "each element's outermost atom lies at a depth of 0.0 Å for Sc and 0.1 Å for Al", "note": "The lattice lengths are the unstrained crystal's, and the bare levels the strained film's.", "bare_work_function_eV": 3.64}, "fit": "1 cell of ScAl₃(100) on 1 of BaTiO₃(100), with [001] along [011], in 16.1 Å² and 37 atoms; the film is strained by −1.5% and −1.8% in the plane and +1.2% along its normal", "values": {"electron_barrier_eV": 0.35, "hole_barrier_eV": 3.16, "work_of_separation_J_per_m2": 2.35, "shortest_distance_across_A": 2.38, "interface_dipole_eV": -0.7}, "standard_errors": {"electron_barrier_eV": 0.2, "hole_barrier_eV": 0.2, "interface_dipole_eV": 0.2}, "definitions": {"electron_barrier_eV": "The substrate's conduction edge less the Fermi level.", "hole_barrier_eV": "The Fermi level less the substrate's valence edge.", "work_of_separation_J_per_m2": "The energy to part the interface into two relaxed slabs, with the film still strained.", "shortest_distance_across_A": "The shortest distance between an atom of the substrate and one of the film.", "interface_dipole_eV": "How far joining raises the film's levels against the substrate's, from where a common vacuum level puts them.", "standard_errors": "Rough allowances for tied endings, a field in a slab, charge in r²SCAN's bands or a semimetal's gap on the k-mesh. They aren't statistical, and leave out the method's own error."}, "search": ["the learned potential PET-MAD, with D3's dispersion, relaxed 32 placings of 4 pairs of endings, and has a work of separation of 2.27 J/m² for this one", "BaTiO₃ ends, before relaxing and in one cell of its face, in TiO₂, BaO at 2.0 Å", "ScAl₃ ends, before relaxing and in one cell of its face, in ScAl, Al₂ at 2.0 Å"], "other_endings": ["in the same DFT with ScAl₃ ending in Al₂, ScAl at 2.0 Å, which ranks 0.08 J/m² behind: electron barrier 0.33 eV, hole barrier 3.19 eV, dipole +0.02 eV and work of separation 2.32 J/m², with a bare work function of 4.34 eV for ScAl₃ and Al–O nearest across (its joined cell's furthest atom, of Ti, moved 0.15 Å; less sure, for charge in r²SCAN's own bands)", "in the same DFT with BaTiO₃ ending in BaO, TiO₂ at 2.0 Å, which ranks 0.97 J/m² behind: electron barrier 0.25 eV, hole barrier 3.27 eV, dipole +2.99 eV and work of separation 1.38 J/m², with a bare ionisation energy of 3.91 eV for BaTiO₃ and Sc–O nearest across (its joined cell's furthest atom, of Sc, moved 0.54 Å; less sure, for charge in r²SCAN's own bands)"], "bonding": "shortest distance across 2.38 Å (Sc–O, the film's atom first); contacts within 1.17 times their covalent radii and 0.7 Å of both atoms' shortest: Sc–O 24.8 per nm² at 2.38 Å, Al–Ti 6.2 per nm² at 2.75 Å", "structure": {"cell_A": [[4.013, 0.0, 0.0], [0.011, 4.013, 0.0], [0.0, 0.0, 44.8]], "symbols": "Ba O Ti O O Ba O Ti O O Ba O Ti O O Ba O Ti O O Ba O Ti O O Al Al Sc Al Al Al Sc Al Al Al Sc Al", "substrate_atoms": 25, "positions_from_the_learned_potential_A": [[0.02, 4.01, 7.13], [2.07, 2.06, 7.08], [1.98, 1.97, 8.98], [2.05, 0.07, 8.99], [0.07, 2.05, 8.99], [0.01, 0.0, 11.03], [2.07, 2.06, 11.02], [1.97, 1.97, 12.99], [2.06, 0.08, 12.99], [0.09, 2.06, 12.99], [0.01, 0.01, 14.98], [2.07, 2.06, 14.98], [1.97, 1.97, 16.96], [2.06, 0.08, 16.96], [0.09, 2.06, 16.96], [0.01, 0.01, 18.95], [2.07, 2.06, 18.95], [1.99, 1.98, 20.9], [2.06, 0.08, 20.95], [0.09, 2.05, 20.95], [0.03, 0.02, 22.85], [2.06, 2.05, 22.94], [2.05, 2.04, 24.92], [2.05, 0.04, 25.04], [0.05, 2.04, 25.04], [2.05, 0.04, 37.72], [0.05, 2.04, 37.71], [0.04, 0.04, 35.58], [2.05, 2.05, 35.64], [2.05, 0.04, 33.54], [0.04, 2.04, 33.54], [0.04, 0.04, 31.5], [2.05, 2.05, 31.45], [2.05, 0.04, 29.32], [0.05, 2.05, 29.31], [0.04, 0.04, 26.41], [2.05, 2.05, 27.63]], "relaxed_positions_A": [[0.02, 4.01, 7.13], [2.07, 2.06, 7.08], [1.98, 1.97, 8.98], [2.05, 0.07, 8.99], [0.07, 2.05, 8.99], [0.01, 0.0, 11.03], [2.07, 2.06, 11.02], [1.97, 1.97, 12.99], [2.06, 0.08, 12.99], [0.09, 2.06, 12.99], [0.01, 0.01, 14.98], [2.07, 2.06, 14.98], [1.97, 1.97, 16.96], [2.06, 0.08, 16.96], [0.09, 2.06, 16.96], [0.01, 0.01, 18.95], [2.07, 2.06, 18.95], [2.03, 2.02, 20.92], [2.04, 0.05, 20.95], [0.05, 2.04, 20.95], [0.03, 0.03, 22.84], [2.05, 2.04, 22.94], [2.05, 2.04, 24.95], [2.04, 0.04, 25.04], [0.04, 2.04, 25.04], [2.04, 0.04, 37.93], [0.04, 2.04, 37.93], [0.04, 0.04, 35.8], [2.05, 2.04, 35.86], [2.05, 0.04, 33.76], [0.04, 2.04, 33.76], [0.04, 0.04, 31.68], [2.05, 2.04, 31.7], [2.04, 0.04, 29.48], [0.04, 2.04, 29.48], [0.04, 0.04, 26.31], [2.05, 2.04, 27.7]], "largest_force_eV_per_A": 0.068}, "notes_on_the_results": {"warnings": ["The Fermi level has reached r²SCAN's own conduction band, whose carriers hold it back, so the barriers are less sure. The edges are read just behind the relaxed atoms.", "The joined cell has rearranged, moving an atom of Sc in ScAl₃ by 1.3 Å, and another search could end elsewhere.", "The crystals have begun to react or mix, and the values include that. These atoms have lost at least half of their shortest bonds to their own crystal, and are bonded to the other: 1 Sc of ScAl₃ (from Al to O)."]}, "run_times": ["structure search with the learned potential PET-MAD and D3 (37 atoms): 112 s on 16 vCPUs (AMD EPYC).", "r²SCAN+rVV10 potentials and edges of a bulk crystal in our DFT code (5 atoms): 17 s on 16 vCPUs (Intel Xeon).", "HSE06 band edges of a bulk crystal in our DFT code (5 atoms): 19 s on 16 vCPUs (Intel Xeon).", "r²SCAN+rVV10 relaxation of a slab in our DFT code, 7 runs (12 to 37 atoms): 19 to 147 s each on 16 vCPUs (AMD EPYC, Intel Xeon).", "r²SCAN+rVV10 single point of a slab in our DFT code, 7 runs (12 to 37 atoms): 13 to 63 s each on 16 vCPUs (AMD EPYC, Intel Xeon)."]}